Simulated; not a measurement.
{"series": "Diffusion of Ni along the Σ9 (114)[1-10] symmetric tilt boundary of metals", "what_changes": "the host", "about": "These values are gathered from the members' own records, and the series may have further members that aren't given here. A pair of members is compared in the methods that have both. The methods disagree on it if two put it in opposite orders, each by more than any stated margin, and it's otherwise too close to tell if one is within that margin. Signs are counted likewise. A percentage is null where the mean size is within the margin. Agreement between methods doesn't show that they're right.", "quantities": [{"quantity": "activation energy in the easiest direction, in eV", "methods_and_checks": ["r²SCAN forms and saddles in the DFT code, from a learned potential's search, with the other methods as single points on those structures, scaled to their own lattices. They're at 0 K, with one defect in a small periodic cell. Each activation energy counts from the lowest state in its own cell, so a boundary that binds the mover can have a higher one than the crystal and still carry more. H, B, C, N and O were made to travel only as interstitials. This sort missed its lab check, of activation energies in metals. Differences between guests in one metal were off by 0.41 eV, or 148% of their measured size. Differences between metals' self-diffusion were off by 0.50 eV, or 54% of their measured size. Most guests' measurements are of the triple product, which includes segregation, and were compared with the route's top over the guest in the perfect crystal. The median of three of our higher-energy boundaries stood for a polycrystal. Each was taken in its easiest direction, though a real polycrystal needs the harder ones too."], "members": [{"member": "Cu (fcc)", "r²SCAN": 1.5, "PBEsol": 1.59, "RPBE": 1.29}, {"member": "Mo (bcc)", "r²SCAN": 1.73, "PBEsol": 1.73, "RPBE": 1.61}, {"member": "Rh (fcc)", "r²SCAN": 2.37, "PBEsol": 2.61, "RPBE": 2.19}, {"member": "W (bcc)", "r²SCAN": 1.82, "PBEsol": 1.81, "RPBE": 1.71}], "agreement": {"margin": 0.05, "all methods": {"on_each_member's_sign": {"agree": 4, "disagree": 0}, "on_each_pair's_order": {"agree": 6, "disagree": 0}}, "PBEsol against r²SCAN": {"on_each_member's_sign": {"agree": 4, "disagree": 0}, "on_each_pair's_order": {"agree": 6, "disagree": 0}, "mean_difference": 0.08, "mean_absolute_difference_as_percent_of_the_mean_size": 4.6, "mean_absolute_difference_in_changes_between_members_as_percent_of_their_mean_size": 31.1}, "RPBE against r²SCAN": {"on_each_member's_sign": {"agree": 4, "disagree": 0}, "on_each_pair's_order": {"agree": 6, "disagree": 0}, "mean_difference": -0.155, "mean_absolute_difference_as_percent_of_the_mean_size": 8.4, "mean_absolute_difference_in_changes_between_members_as_percent_of_their_mean_size": 13.3}}}, {"quantity": "segregation energy of the lowest state, in eV (negative where it's bound)", "methods_and_checks": ["r²SCAN forms and saddles in the DFT code, from a learned potential's search, with the other methods as single points on those structures, scaled to their own lattices. They're at 0 K, with one defect in a small periodic cell. Each activation energy counts from the lowest state in its own cell, so a boundary that binds the mover can have a higher one than the crystal and still carry more. H, B, C, N and O were made to travel only as interstitials. This sort missed its lab check, of activation energies in metals. Differences between guests in one metal were off by 0.41 eV, or 148% of their measured size. Differences between metals' self-diffusion were off by 0.50 eV, or 54% of their measured size. Most guests' measurements are of the triple product, which includes segregation, and were compared with the route's top over the guest in the perfect crystal. The median of three of our higher-energy boundaries stood for a polycrystal. Each was taken in its easiest direction, though a real polycrystal needs the harder ones too."], "members": [{"member": "Cu (fcc)", "r²SCAN": -0.02, "PBEsol": -0.02, "RPBE": -0.02}, {"member": "Mo (bcc)", "r²SCAN": -1.5, "PBEsol": -1.44, "RPBE": -1.27}, {"member": "Rh (fcc)", "r²SCAN": -0.21, "PBEsol": -0.26, "RPBE": -0.2}, {"member": "W (bcc)", "r²SCAN": -1.69, "PBEsol": -1.62, "RPBE": -1.44}], "agreement": {"margin": 0.05, "all methods": {"on_each_member's_sign": {"agree": 3, "disagree": 0, "too_close_to_tell": 1}, "on_each_pair's_order": {"agree": 6, "disagree": 0}}, "PBEsol against r²SCAN": {"on_each_member's_sign": {"agree": 3, "disagree": 0, "too_close_to_tell": 1}, "on_each_pair's_order": {"agree": 6, "disagree": 0}, "mean_difference": 0.02, "mean_absolute_difference_as_percent_of_the_mean_size": 5.3, "mean_absolute_difference_in_changes_between_members_as_percent_of_their_mean_size": 6.7}, "RPBE against r²SCAN": {"on_each_member's_sign": {"agree": 3, "disagree": 0, "too_close_to_tell": 1}, "on_each_pair's_order": {"agree": 6, "disagree": 0}, "mean_difference": 0.122, "mean_absolute_difference_as_percent_of_the_mean_size": 14.3, "mean_absolute_difference_in_changes_between_members_as_percent_of_their_mean_size": 15.4}}}, {"quantity": "activation energy in the easiest direction less the perfect crystal's, in eV", "methods_and_checks": ["r²SCAN forms and saddles in the DFT code, from a learned potential's search, with the other methods as single points on those structures, scaled to their own lattices. They're at 0 K, with one defect in a small periodic cell. Each activation energy counts from the lowest state in its own cell, so a boundary that binds the mover can have a higher one than the crystal and still carry more. H, B, C, N and O were made to travel only as interstitials. This sort missed its lab check, of activation energies in metals. Differences between guests in one metal were off by 0.41 eV, or 148% of their measured size. Differences between metals' self-diffusion were off by 0.50 eV, or 54% of their measured size. Most guests' measurements are of the triple product, which includes segregation, and were compared with the route's top over the guest in the perfect crystal. The median of three of our higher-energy boundaries stood for a polycrystal. Each was taken in its easiest direction, though a real polycrystal needs the harder ones too."], "members": [{"member": "Cu (fcc)", "r²SCAN": -0.78, "PBEsol": -0.79, "RPBE": -0.69}, {"member": "Mo (bcc)", "r²SCAN": -2.31, "PBEsol": -2.13, "RPBE": -2.02}, {"member": "Rh (fcc)", "r²SCAN": -1.06, "PBEsol": -1.16, "RPBE": -1.0}, {"member": "W (bcc)", "r²SCAN": -3.25, "PBEsol": -2.96, "RPBE": -2.82}], "agreement": {"margin": 0.05, "all methods": {"on_each_member's_sign": {"agree": 4, "disagree": 0}, "on_each_pair's_order": {"agree": 6, "disagree": 0}}, "PBEsol against r²SCAN": {"on_each_member's_sign": {"agree": 4, "disagree": 0}, "on_each_pair's_order": {"agree": 6, "disagree": 0}, "mean_difference": 0.09, "mean_absolute_difference_as_percent_of_the_mean_size": 7.8, "mean_absolute_difference_in_changes_between_members_as_percent_of_their_mean_size": 15.7}, "RPBE against r²SCAN": {"on_each_member's_sign": {"agree": 4, "disagree": 0}, "on_each_pair's_order": {"agree": 6, "disagree": 0}, "mean_difference": 0.218, "mean_absolute_difference_as_percent_of_the_mean_size": 11.8, "mean_absolute_difference_in_changes_between_members_as_percent_of_their_mean_size": 15.1}}}, {"quantity": "activation energy of that mover's dilute flux in the easiest direction less the perfect crystal's, in eV (with the segregation energy counted)", "methods_and_checks": ["r²SCAN forms and saddles in the DFT code, from a learned potential's search, with the other methods as single points on those structures, scaled to their own lattices. They're at 0 K, with one defect in a small periodic cell. Each activation energy counts from the lowest state in its own cell, so a boundary that binds the mover can have a higher one than the crystal and still carry more. H, B, C, N and O were made to travel only as interstitials. This sort missed its lab check, of activation energies in metals. Differences between guests in one metal were off by 0.41 eV, or 148% of their measured size. Differences between metals' self-diffusion were off by 0.50 eV, or 54% of their measured size. Most guests' measurements are of the triple product, which includes segregation, and were compared with the route's top over the guest in the perfect crystal. The median of three of our higher-energy boundaries stood for a polycrystal. Each was taken in its easiest direction, though a real polycrystal needs the harder ones too."], "members": [{"member": "Cu (fcc)", "r²SCAN": -0.8, "PBEsol": -0.81, "RPBE": -0.71}, {"member": "Mo (bcc)", "r²SCAN": -3.81, "PBEsol": -3.58, "RPBE": -3.29}, {"member": "Rh (fcc)", "r²SCAN": -1.27, "PBEsol": -1.41, "RPBE": -1.21}, {"member": "W (bcc)", "r²SCAN": -4.94, "PBEsol": -4.58, "RPBE": -4.26}], "agreement": {"margin": 0.05, "all methods": {"on_each_member's_sign": {"agree": 4, "disagree": 0}, "on_each_pair's_order": {"agree": 6, "disagree": 0}}, "PBEsol against r²SCAN": {"on_each_member's_sign": {"agree": 4, "disagree": 0}, "on_each_pair's_order": {"agree": 6, "disagree": 0}, "mean_difference": 0.11, "mean_absolute_difference_as_percent_of_the_mean_size": 6.8, "mean_absolute_difference_in_changes_between_members_as_percent_of_their_mean_size": 11.6}, "RPBE against r²SCAN": {"on_each_member's_sign": {"agree": 4, "disagree": 0}, "on_each_pair's_order": {"agree": 6, "disagree": 0}, "mean_difference": 0.338, "mean_absolute_difference_as_percent_of_the_mean_size": 12.5, "mean_absolute_difference_in_changes_between_members_as_percent_of_their_mean_size": 15.3}}}]}